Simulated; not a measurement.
{"material": "amorphous Si₅₅Y₃₈Al₇ oxide", "family": "silicate, aluminate and oxynitride glasses", "design": {"Al": 7, "Mg": 0, "Sr": 0, "La": 0, "Y": 38, "Sc": 0, "Ta": 0, "Ti": 0, "nitrogen": 0}, "nominal_atomic_percent": {"Si": 19.82, "Y": 13.69, "Al": 2.52, "O": 63.96}, "method": "One small cell of this glass, which a learned potential quenched from the melt. r²SCAN in the DFT code relaxed the atoms without spin, in a cell whose volume the potential had set, and HSE06 was run on the result. A gap lies between a cell's highest filled and lowest empty levels at Γ, so tail and defect states count. The formation energy is from the elements' crystals and O₂ and N₂ molecules, with no correction. The quench is many orders of magnitude faster than any real melt's, and the glass has no hydrogen or pores, so a deposited film may be denser or lighter. This composition may crystallise or unmix when it is really melted.", "check_against_measurements": "None of these values has been checked against measurements.", "atoms_in_the_cell": {"Al": 2, "O": 50, "Si": 16, "Y": 10}, "shows_crystalline_order": false, "formation_energy_ev_per_atom": -3.252, "r2scan_gap_ev": 4.957, "hse06_gap_ev": 6.061, "relaxation": {"converged": true, "steps": 7, "energy_change_ev": -0.078, "largest_force_left_ev_per_angstrom": 0.019}, "structure_from_the_learned_potential": {"cubic_cell_side_angstrom": 10.221, "positions_angstrom": {"Al": [[4.598, 0.134, 8.906], [5.558, 2.13, 0.825]], "O": [[5.885, 1.098, 9.666], [8.795, 9.841, 4.832], [9.687, 2.061, 3.7], [3.788, 2.436, 0.996], [8.512, 7.686, 6.899], [4.693, 1.642, 6.513], [6.61, 3.442, 6.33], [0.129, 7.214, 1.172], [4.621, 7.431, 4.622], [9.261, 6.566, 4.412], [0.491, 5.025, 8.355], [6.643, 5.989, 5.503], [3.656, 10.042, 4.888], [6.182, 6.209, 0.465], [4.123, 4.22, 5.761], [6.501, 8.108, 2.823], [2.272, 8.119, 0.043], [0.176, 9.724, 0.148], [5.192, 5.66, 2.726], [4.661, 9.129, 0.014], [7.671, 7.928, 9.429], [0.027, 7.779, 8.739], [6.262, 10.056, 5.218], [9.255, 2.829, 8.615], [2.715, 10.119, 1.733], [0.812, 8.692, 5.964], [7.81, 5.579, 2.303], [0.56, 1.186, 5.871], [4.708, 9.458, 7.38], [2.88, 6.016, 8.264], [6.018, 6.266, 8.078], [0.964, 9.805, 3.713], [1.701, 5.231, 0.464], [5.398, 2.489, 4.177], [2.06, 6.339, 2.87], [8.36, 0.369, 1.959], [6.319, 3.622, 1.268], [3.938, 7.975, 2.219], [0.023, 4.877, 2.553], [5.764, 0.91, 2.124], [0.759, 3.912, 5.388], [2.056, 2.426, 3.817], [8.818, 10.033, 8.196], [8.233, 5.299, 9.334], [1.154, 2.02, 0.322], [2.624, 3.499, 9.013], [3.017, 0.938, 9.07], [8.218, 4.15, 4.384], [8.744, 4.86, 6.852], [2.278, 6.415, 5.567]], "Si": [[3.376, 8.871, 0.961], [7.51, 4.682, 5.781], [6.384, 5.156, 1.689], [8.918, 5.312, 3.436], [5.172, 2.977, 5.706], [0.655, 8.211, 10.204], [4.849, 0.07, 5.988], [8.771, 8.456, 8.268], [2.681, 2.226, 10.031], [5.137, 7.269, 3.094], [0.652, 2.447, 4.734], [0.992, 5.936, 1.732], [0.153, 9.921, 5.14], [9.18, 4.386, 8.377], [6.99, 6.376, 9.307], [1.996, 4.998, 9.09]], "Y": [[6.841, 9.501, 0.957], [7.445, 8.055, 4.999], [0.217, 1.097, 8.595], [7.485, 1.253, 3.757], [2.451, 8.193, 4.277], [0.286, 6.521, 6.472], [3.792, 1.226, 3.161], [2.498, 4.675, 4.3], [4.403, 6.293, 6.704], [0.292, 0.779, 1.968]]}}, "structure_relaxed_by_dft": {"cubic_cell_side_angstrom": 10.221, "positions_angstrom": {"Al": [[4.595, 0.146, 8.898], [5.574, 2.139, 0.802]], "O": [[5.898, 1.087, 9.66], [8.804, 9.842, 4.881], [9.679, 2.043, 3.729], [3.802, 2.417, 0.972], [8.533, 7.664, 6.909], [4.7, 1.652, 6.542], [6.612, 3.433, 6.308], [0.098, 7.217, 1.163], [4.612, 7.415, 4.629], [9.276, 6.556, 4.419], [0.474, 5.017, 8.357], [6.651, 5.991, 5.482], [3.656, 10.056, 4.893], [6.191, 6.234, 0.457], [4.126, 4.223, 5.781], [6.493, 8.118, 2.836], [2.264, 8.086, 0.066], [0.178, 9.736, 0.151], [5.196, 5.677, 2.717], [4.647, 9.142, 0.014], [7.684, 7.948, 9.42], [0.047, 7.783, 8.744], [6.256, 10.06, 5.219], [9.236, 2.822, 8.609], [2.688, 10.112, 1.722], [0.828, 8.673, 5.955], [7.798, 5.604, 2.324], [0.589, 1.174, 5.886], [4.718, 9.464, 7.374], [2.847, 6.018, 8.27], [6.019, 6.299, 8.079], [0.958, 9.811, 3.724], [1.678, 5.226, 0.465], [5.367, 2.486, 4.183], [2.015, 6.355, 2.866], [8.375, 0.339, 2.005], [6.313, 3.646, 1.25], [3.937, 8.0, 2.236], [0.001, 4.869, 2.538], [5.796, 0.926, 2.116], [0.78, 3.907, 5.381], [2.041, 2.405, 3.79], [8.849, 10.029, 8.162], [8.222, 5.291, 9.328], [1.158, 2.021, 0.318], [2.625, 3.498, 9.005], [3.003, 0.94, 9.056], [8.224, 4.144, 4.382], [8.734, 4.849, 6.847], [2.286, 6.4, 5.559]], "Si": [[3.37, 8.867, 0.959], [7.506, 4.678, 5.77], [6.381, 5.179, 1.679], [8.916, 5.308, 3.439], [5.162, 2.974, 5.711], [0.651, 8.221, 10.213], [4.848, 0.089, 5.99], [8.796, 8.455, 8.267], [2.678, 2.221, 10.025], [5.131, 7.278, 3.099], [0.663, 2.431, 4.739], [0.96, 5.939, 1.725], [0.164, 9.912, 5.149], [9.164, 4.375, 8.37], [7.003, 6.392, 9.292], [1.981, 4.988, 9.093]], "Y": [[6.842, 9.514, 0.969], [7.45, 8.063, 5.016], [0.246, 1.107, 8.568], [7.497, 1.257, 3.796], [2.444, 8.193, 4.274], [0.293, 6.504, 6.471], [3.803, 1.206, 3.137], [2.514, 4.666, 4.279], [4.399, 6.268, 6.716], [0.316, 0.791, 1.987]]}}, "run_times": ["a learned potential's quench at 7 K/ps in LAMMPS, 4 melts to a run, 4 runs (397 to 402 atoms): 2,806 to 2,840 s each on 4 vCPUs (Intel Xeon).", "a learned potential's quench of 6 small cells in LAMMPS (78 atoms): 234 s on 4 vCPUs (AMD EPYC).", "r²SCAN relaxation, 6 runs (78 to 83 atoms): 35 to 62 s each on 16 vCPUs (Intel Xeon).", "r²SCAN single point, 6 runs (78 to 83 atoms): 8 to 22 s each on 16 vCPUs (Intel Xeon).", "HSE06 single point, 6 runs (78 to 83 atoms): 19 to 36 s each on 16 vCPUs (Intel Xeon)."]}